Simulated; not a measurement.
{"property": "local vibrational modes of a defect", "host": "germanium", "formula": "Ge", "defect": "a vacancy of Ge paired with an interstitial F", "symbol": "v_Ge–F_i", "charge": "-2", "method": "Plane-wave PAW DFT in VASP 6.6.1, in the meta-GGA r²SCAN, was to relax the defect in a supercell, of 64 sites with a 2×2×2 k-mesh, and find its modes by finite displacements. The form and spin that it starts from were the lowest at this charge in HSE06, in a search of many sites, shapes and spins in our DFT code, on an earlier build, in which this charge is stable for some Fermi levels. That leaves out states whose carrier spreads into the host's bands. Such a search misses a lower form in about 4% of cases.", "no_result_in_r²SCAN_in_that_cell": "Its highest filled level and its lowest empty one nearly coincide. So it has no wavenumbers here, which doesn't show that the real defect lacks local modes.", "run_times": ["r²SCAN relaxation, force constants and local modes, in VASP, with no result: 3,228 s on 32 vCPUs (AMD EPYC)."]}